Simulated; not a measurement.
{"material": "P-4m2 HgCdTe₂(001) [zincblende (100)] on I-42d ZnSnSb₂(100)", "family": "junctions of semiconductors and insulators", "design": {"substrate": "ZnSnSb2", "film": "HgCdTe2", "fit": 1}, "method": "One abrupt interface between two stoichiometric slabs in vacuum, at 0 K, with the film strained to the substrate. Indices are on the axes of each space group's standard setting. Each crystal was relaxed beforehand in r²SCAN+rVV10 in VASP. The learned potential PET-MAD ranked its faces and endings, and with D3 chose the arrangement, and but for magnetic metals and some other magnets set the film's thinning and inner displacements and each slab's far face, which DFT holds as they are. r²SCAN+rVV10 in our DFT code (PAW, 480 eV, dipole correction) relaxed up to 6 Å on each side of the interface, and the same atoms of each slab alone, for up to three pairs of endings. The values are those of the pair with the highest work of separation less the cost of its two cuts, which is the potential's less what the bare slabs gain in DFT. A further search with PET-MAD and D3 then tried ZnSnSb₂(100) and HgCdTe₂(001) with endings that keep alternate atoms of a plane, as on a chessboard. Its best pair of endings was relaxed in the same way, with its next if that was within 0.5 J/m², unless the potential put them over 1.5 J/m² behind the first search's best. They're ranked against single points of the first search's leading pair on that build, whose relaxed bare film they use where they share it. In that ranking the cuts' costs are from the bare slabs' DFT energies, with the potential's allowance for one face of a slab having relaxed more than the other. Any lead of under 0.4 J/m² then counts as a tie, as does one against a further pair that rests on the cost of a slab whose two faces are unlike. Band edges are those of the unstrained bulk crystals in HSE06, plus any spin–orbit shift, lined up by the atoms' potentials in each slab's middle, and followed to the interface along any field there. The spin–orbit shifts of ZnSnSb₂ and HgCdTe₂ are HSE06's own, on that build. They're how far the whole zone's edges move, against the mean potential, when the coupling is turned on.", "check_against_measurements": {"summary": "The valence offsets were compared with published measurements on 103 pairs, whatever face was measured, and the conduction offsets on 40, many of them derived from measured gaps. They were 0.91 and 0.93 eV off (root mean square). Half of the valence offsets were within 0.38 eV, but 19 missed by over 1 eV, and the worst by 3.9 eV. Sorted afterwards, those with a face that is said to be made neutral by a partly filled plane, or with a warning of a field, did no better than predicting no change, and those with a gap of over 6 eV were about 1.2 eV off. The work and the dipole are unchecked. About a fifth of the library was added after this comparison: most of its magnets, ordered alloys and semimetals, every crystal of over 24 atoms, and those with Pr, Nd or a noble gas.", "properties": {"valence offset": {"bar": "missed, with a mean error in a change of 0.92 eV, against a bar of 0.35 and 1.76 for predicting no change", "least_change_taken_as_resolved": "0.95 eV"}, "conduction offset": {"bar": "missed, with a mean error in a change of 0.70 eV, against a bar of 0.35 and 1.42 for predicting no change", "least_change_taken_as_resolved": "0.95 eV"}}}, "known_limit": "Our DFT code often warns that a k-mesh, which is shifted off Γ, lacks the crystal's symmetry. For 107 bulk crystals with that warning, the HSE06 gaps were within 0.1 eV of VASP's. Its effect on the slabs is untested.", "warnings": ["Under this face, HgCdTe₂'s ordered cell has planes with unlike shares of Hg and Cd, where a random alloy's are alike. So its bare levels and the values belong to this ordering and ending, and needn't be the alloy's.", "HgCdTe₂ is a small ordered cell, which stands for a crystal whose mixed atoms are usually disordered. Its gap and band edges may differ from a random one's by a few tenths of an eV.", "Nothing tests how far the two crystals would react in time, or whether this interface could be grown. Other faces, endings or oxygen contents can give very different values."], "caution": "Some of these results are doubtful; see the notes after them.", "substrate": {"formula": "ZnSnSb2", "space_group": "I-42d", "lattice_lengths_A": [6.287, 6.287, 12.616], "face": "(100)", "cells_in_the_ending": 1, "outer_planes_before_relaxing": "ZnSn, Sb₃ at 1.5 Å, Sb at 1.7 Å (the cut goes through a plane of Zn₂Sn₂, and leaves it partly filled, with ZnSn)", "on_the_relaxed_bare_face": "each element's outermost atom lies at a depth of 0.0 Å for Sn, 1.5 Å for Zn and 1.6 Å for Sb", "hse06_gap_eV": 0.31, "r2scan_rvv10_gap_without_spin_orbit_coupling_eV": 0.24, "spin_orbit_coupling_included": true, "bare_ionisation_energy_eV": 4.04, "bare_electron_affinity_eV": 3.74}, "film": {"formula": "HgCdTe2", "space_group": "P-4m2", "lattice_lengths_A": [4.609, 4.609, 6.555], "face": "(001)", "cells_in_the_ending": 2, "outer_planes_before_relaxing": "Hg, Te₂ at 1.6 Å", "on_the_relaxed_bare_face": "each element's outermost atom lies at a depth of 0.0 Å for Hg, 0.1 Å for Te and 1.9 Å for Cd", "note": "The lattice lengths are the unstrained crystal's, and the bare levels the strained film's.", "hse06_gap_eV": 0.38, "r2scan_rvv10_gap_without_spin_orbit_coupling_eV": 0.29, "spin_orbit_coupling_included": true, "bare_ionisation_energy_eV": 4.94, "bare_electron_affinity_eV": 4.56}, "fit": "4 cells of HgCdTe₂(001) on 1 of ZnSnSb₂(100), in 79.3 Å² and 120 atoms; the film is strained by −3.2% and −3.5% in the plane and +4.8% along its normal", "values": {"valence_offset_eV": null, "conduction_offset_eV": null, "work_of_separation_J_per_m2": 0.91, "shortest_distance_across_A": 2.64, "interface_dipole_eV": null, "alignment": null}, "standard_errors": {"work_of_separation_J_per_m2": 0.36, "valence_offset_eV": null, "conduction_offset_eV": null, "interface_dipole_eV": null, "shortest_distance_across_A": 0.04}, "definitions": {"valence_offset_eV": "The film's valence edge less the substrate's.", "conduction_offset_eV": "The film's conduction edge less the substrate's.", "work_of_separation_J_per_m2": "The energy to part the interface into two relaxed slabs, with the film still strained.", "shortest_distance_across_A": "The shortest distance between an atom of the substrate and one of the film.", "interface_dipole_eV": "How far joining raises the film's levels against the substrate's, from where a common vacuum level puts them.", "standard_errors": "Rough allowances for tied endings, a field in a slab, charge in r²SCAN's bands or a semimetal's gap on the k-mesh. They aren't statistical, and leave out the method's own error."}, "search": ["the learned potential PET-MAD, with D3's dispersion, relaxed 32 placings in its first search and 110 more in its further one, and has a work of separation of 0.97 J/m² for the reported placing", "ZnSnSb₂ ends, before relaxing and in one cell of its face, in ZnSn, Sb₃ at 1.5 Å, Sb at 1.7 Å (the cut goes through a plane of Zn₂Sn₂, and leaves it partly filled, with ZnSn)", "HgCdTe₂(001) is made neutral by a partly filled outer plane, and ends, before relaxing and in 2 cells of its face, in Hg, Te₂ at 1.6 Å", "HgCdTe₂'s indices are on its ordered cell's axes, and its (001) is the (100) face of its parent zincblende"], "other_endings": null, "bonding": "shortest distance across 2.64 Å (Te–Zn, the film's atom first); contacts within 1.17 times their covalent radii and 0.7 Å of both atoms' shortest: Te–Zn 2.5 per nm² at 2.64–2.65 Å, Hg–Sb 5.0 per nm² at 2.70–2.72 Å, Te–Sn 2.5 per nm² at 2.83 Å", "structure": {"cell_A": [[6.287, 0.0, 0.0], [0.0, 12.616, 0.0], [0.0, 0.0, 60.48]], "symbols": "Zn Sn Sb Sb Sb Sb Zn Zn Sn Sn Sb Sb Sb Sb Zn Zn Sn Sn Sb Sb Sb Sb Zn Zn Sn Sn Sb Sb Sb Sb Zn Zn Sn Sn Sb Sb Sb Sb Zn Zn Sn Sn Sb Sb Sb Sb Zn Zn Sn Sn Sb Sb Sb Sb Zn Sn Hg Te Te Cd Cd Te Te Hg Hg Te Te Cd Cd Te Te Hg Hg Te Te Cd Cd Te Te Hg Hg Te Te Cd Cd Te Te Hg Hg Te Te Cd Cd Te Te Hg Hg Te Te Cd Cd Te Te Hg Hg Te Te Cd Cd Te Te Hg Hg Te Te Cd Cd Te Te Hg", "substrate_atoms": 56, "positions_from_the_learned_potential_A": [[3.04, 9.46, 6.95], [2.88, 3.32, 7.84], [1.27, 11.28, 7.13], [4.78, 7.65, 7.06], [4.85, 1.47, 7.14], [1.08, 5.16, 7.16], [6.27, 3.15, 8.69], [3.07, 6.36, 8.65], [6.22, 9.36, 8.79], [3.21, 12.49, 8.85], [4.69, 4.72, 10.17], [1.46, 1.59, 10.34], [1.75, 7.87, 10.39], [4.76, 10.97, 10.6], [3.14, 9.46, 11.94], [0.0, 0.0, 11.94], [3.14, 3.15, 11.94], [0.0, 6.31, 11.94], [1.57, 11.04, 13.35], [4.55, 7.88, 13.52], [4.88, 1.58, 13.52], [1.57, 4.73, 13.68], [0.0, 3.15, 15.09], [3.14, 6.31, 15.09], [0.0, 9.46, 15.09], [3.14, 0.0, 15.09], [4.72, 4.73, 16.49], [1.4, 1.58, 16.66], [1.74, 7.88, 16.66], [4.72, 11.04, 16.83], [3.14, 9.46, 18.23], [0.0, 0.0, 18.23], [3.14, 3.15, 18.23], [0.0, 6.31, 18.23], [1.57, 11.04, 19.64], [4.55, 7.88, 19.8], [4.88, 1.58, 19.8], [1.57, 4.73, 19.97], [0.0, 3.15, 21.38], [3.14, 6.31, 21.38], [0.0, 9.46, 21.38], [3.14, 0.0, 21.38], [4.73, 4.73, 22.76], [1.39, 1.59, 22.93], [1.74, 7.9, 22.94], [4.72, 11.02, 23.1], [3.17, 9.45, 24.53], [0.06, 12.57, 24.48], [3.13, 3.17, 24.48], [6.26, 6.35, 24.51], [1.57, 11.01, 25.9], [4.54, 7.87, 26.09], [4.8, 1.48, 26.0], [1.68, 4.86, 26.21], [3.23, 6.36, 27.74], [3.1, 12.55, 27.62], [3.14, 0.01, 53.53], [1.29, 4.45, 53.4], [5.0, 1.86, 53.41], [0.0, 0.0, 51.64], [3.15, 3.15, 51.64], [1.59, 1.57, 49.93], [4.71, 4.74, 49.93], [3.15, 0.0, 48.21], [0.0, 3.15, 48.21], [1.57, 4.73, 46.48], [4.72, 1.58, 46.48], [0.0, 0.0, 44.77], [3.15, 3.15, 44.77], [1.57, 1.58, 43.06], [4.72, 4.73, 43.06], [3.15, 0.0, 41.34], [0.0, 3.15, 41.34], [1.57, 4.73, 39.61], [4.72, 1.58, 39.61], [0.0, 0.0, 37.9], [3.15, 3.15, 37.9], [1.57, 1.58, 36.19], [4.72, 4.73, 36.19], [3.15, 0.0, 34.47], [0.0, 3.15, 34.47], [1.56, 4.72, 32.73], [4.73, 1.57, 32.72], [6.28, 12.6, 31.05], [3.18, 3.18, 31.06], [1.58, 1.59, 29.32], [4.65, 4.82, 29.34], [6.18, 3.26, 27.54], [3.14, 6.31, 53.53], [1.29, 10.76, 53.4], [5.0, 8.17, 53.41], [0.0, 6.31, 51.64], [3.15, 9.46, 51.64], [1.59, 7.88, 49.93], [4.71, 11.05, 49.93], [3.15, 6.31, 48.21], [0.0, 9.46, 48.21], [1.57, 11.04, 46.48], [4.72, 7.89, 46.48], [0.0, 6.31, 44.77], [3.15, 9.46, 44.77], [1.57, 7.89, 43.06], [4.72, 11.04, 43.06], [3.15, 6.31, 41.34], [0.0, 9.46, 41.34], [1.57, 11.04, 39.61], [4.72, 7.89, 39.61], [0.0, 6.31, 37.9], [3.15, 9.46, 37.9], [1.57, 7.89, 36.19], [4.72, 11.04, 36.19], [3.15, 6.31, 34.47], [0.0, 9.46, 34.47], [1.57, 11.04, 32.72], [4.73, 7.89, 32.73], [0.03, 6.32, 31.03], [3.13, 9.44, 31.04], [1.66, 7.8, 29.31], [4.75, 11.0, 29.3], [0.12, 9.3, 27.45]], "relaxed_positions_A": [[3.04, 9.46, 6.95], [2.88, 3.32, 7.84], [1.27, 11.28, 7.13], [4.78, 7.65, 7.06], [4.85, 1.47, 7.14], [1.08, 5.16, 7.16], [6.27, 3.15, 8.69], [3.07, 6.36, 8.65], [6.22, 9.36, 8.79], [3.21, 12.49, 8.85], [4.69, 4.72, 10.17], [1.46, 1.59, 10.34], [1.75, 7.87, 10.39], [4.76, 10.97, 10.6], [3.14, 9.46, 11.94], [0.0, 0.0, 11.94], [3.14, 3.15, 11.94], [0.0, 6.31, 11.94], [1.57, 11.04, 13.35], [4.55, 7.88, 13.52], [4.88, 1.58, 13.52], [1.57, 4.73, 13.68], [0.0, 3.15, 15.09], [3.14, 6.31, 15.09], [0.0, 9.46, 15.09], [3.14, 0.0, 15.09], [4.72, 4.73, 16.49], [1.4, 1.58, 16.66], [1.74, 7.88, 16.66], [4.72, 11.04, 16.83], [3.14, 9.46, 18.23], [0.0, 0.0, 18.23], [3.14, 3.15, 18.23], [0.0, 6.31, 18.23], [1.57, 11.04, 19.64], [4.55, 7.88, 19.8], [4.88, 1.58, 19.8], [1.57, 4.73, 19.97], [0.0, 3.15, 21.38], [3.14, 6.31, 21.38], [0.0, 9.46, 21.38], [3.14, 0.0, 21.38], [4.73, 4.72, 22.77], [1.39, 1.59, 22.93], [1.73, 7.9, 22.95], [4.72, 11.02, 23.11], [3.17, 9.44, 24.53], [0.06, 12.57, 24.48], [3.13, 3.17, 24.49], [6.25, 6.34, 24.52], [1.58, 11.01, 25.92], [4.52, 7.86, 26.12], [4.81, 1.47, 26.01], [1.69, 4.87, 26.22], [3.23, 6.35, 27.77], [3.1, 12.57, 27.63], [3.14, 0.0, 53.52], [1.29, 4.45, 53.38], [5.01, 1.86, 53.39], [0.01, 0.0, 51.62], [3.16, 3.15, 51.63], [1.59, 1.57, 49.91], [4.71, 4.74, 49.91], [3.15, -0.0, 48.19], [0.0, 3.15, 48.19], [1.58, 4.73, 46.46], [4.72, 1.57, 46.46], [0.0, -0.0, 44.75], [3.15, 3.15, 44.75], [1.58, 1.57, 43.04], [4.72, 4.73, 43.04], [3.15, -0.0, 41.32], [0.0, 3.15, 41.32], [1.58, 4.73, 39.59], [4.72, 1.57, 39.59], [0.0, -0.0, 37.88], [3.15, 3.15, 37.88], [1.58, 1.57, 36.17], [4.72, 4.73, 36.17], [3.15, -0.0, 34.45], [0.0, 3.15, 34.45], [1.57, 4.72, 32.74], [4.73, 1.57, 32.74], [6.28, 12.6, 31.04], [3.18, 3.17, 31.05], [1.55, 1.61, 29.33], [4.66, 4.8, 29.35], [6.17, 3.29, 27.49], [3.14, 6.31, 53.52], [1.29, 10.75, 53.38], [5.01, 8.16, 53.39], [0.01, 6.31, 51.62], [3.16, 9.46, 51.63], [1.59, 7.88, 49.91], [4.71, 11.05, 49.91], [3.15, 6.3, 48.19], [0.0, 9.46, 48.19], [1.58, 11.04, 46.46], [4.72, 7.88, 46.46], [0.0, 6.3, 44.75], [3.15, 9.46, 44.75], [1.58, 7.88, 43.04], [4.72, 11.04, 43.04], [3.15, 6.3, 41.32], [0.0, 9.46, 41.32], [1.58, 11.04, 39.59], [4.72, 7.88, 39.59], [0.0, 6.3, 37.88], [3.15, 9.46, 37.88], [1.58, 7.88, 36.17], [4.72, 11.04, 36.17], [3.15, 6.3, 34.45], [0.0, 9.46, 34.45], [1.57, 11.03, 32.73], [4.73, 7.89, 32.74], [0.02, 6.32, 31.03], [3.12, 9.44, 31.03], [1.65, 7.82, 29.32], [4.75, 11.0, 29.3], [0.12, 9.3, 27.41]], "largest_force_eV_per_A": 0.038}, "notes_on_the_results": {"warnings": ["ZnSnSb₂'s bare levels, and so the dipole, are those of its partly filled plane, and may be far from a real surface's. So may the line-up, where the crystals hardly bond.", "HgCdTe₂'s bare levels, and so the dipole, are those of its partly filled plane, and may be far from a real surface's. So may the line-up, where the crystals hardly bond.", "Alone, the slab of ZnSnSb₂ has rearranged, moving an atom of Sn by 1.3 Å. Its bare levels are that slab's, and the work is measured against it.", "Alone, the slab of HgCdTe₂ has rearranged, moving an atom of Hg by 1.5 Å. Its bare levels are that slab's, and the work is measured against it.", "Another arrangement ties with the reported one, so its values could have come first.", "A pair of endings that didn't go on to DFT is about as low in the potential, and the standard errors don't allow for it.", "ZnSnSb₂(100) may also end in a second chessboard, whose atoms have other neighbours than those of the one that was tried.", "The comparison with measurements was made on an earlier build than this pair's runs, and wasn't repeated on theirs.", "The comparison with measurements had no search of the whole zone, and took every spin–orbit shift from r²SCAN, so it doesn't test how the edges of ZnSnSb₂ and HgCdTe₂ are found here."], "why_null": "Values of other_endings, interface_dipole_eV, valence_offset_eV, conduction_offset_eV and alignment that aren't known to be sound are left out."}, "run_times": ["structure search with the learned potential PET-MAD and D3 (120 atoms): 441 s on 16 vCPUs (AMD EPYC).", "r²SCAN+rVV10 potentials and edges of a bulk crystal in our DFT code, 2 runs (4 to 8 atoms): 4 to 10 s each on 16 vCPUs (AMD EPYC).", "HSE06 band edges of a bulk crystal in our DFT code, 2 runs (4 to 8 atoms): 8 to 34 s each on 16 vCPUs (AMD EPYC, Intel Xeon).", "r²SCAN+rVV10 relaxation of a slab in our DFT code, 3 runs (56 to 120 atoms): 126 to 575 s each on 16 vCPUs (Intel Xeon).", "r²SCAN+rVV10 single point of a slab in our DFT code, 3 runs (56 to 120 atoms): 59 to 266 s each on 16 vCPUs (Intel Xeon).", "structure search with the learned potential PET-MAD and D3 (120 atoms): 509 s on 16 vCPUs (AMD EPYC).", "r²SCAN+rVV10 single point of a slab in our DFT code, 3 runs (120 atoms): 292 to 323 s each on 16 vCPUs (AMD EPYC, Intel Xeon).", "r²SCAN+rVV10 single point of a slab in our DFT code, 5 runs (56 to 64 atoms): 64 to 340 s each on 8 vCPUs (Intel Xeon).", "potentials and band edges of a bulk crystal in our DFT code, in r²SCAN+rVV10, 2 runs (4 to 8 atoms): 4 to 9 s each on 16 vCPUs (AMD EPYC, Intel Xeon).", "r²SCAN+rVV10 relaxation of a slab in our DFT code, 2 runs (120 atoms): 338 to 430 s each on 32 vCPUs (Intel Xeon).", "r²SCAN+rVV10 relaxation of a slab in our DFT code, 3 runs (56 to 64 atoms): 126 to 250 s each on 16 vCPUs (Intel Xeon).", "energies of bare slabs, with their faces cut and relaxed, in the learned potential PET-MAD with D3, 2 runs (56 to 64 atoms): 32 to 35 s each on 4 vCPUs (Intel Xeon).", "HSE06 band edges of ZnSnSb₂, at listed points and over the zone, in our DFT code (8 atoms): 19 s on 16 vCPUs (AMD EPYC).", "HSE06 band edges of ZnSnSb₂ over the zone, without and with spin–orbit coupling, each started from r²SCAN, in our DFT code (8 atoms): 247 s on 16 vCPUs (Intel Xeon).", "HSE06 band edges of HgCdTe₂, at listed points and over the zone, in our DFT code (4 atoms): 13 s on 16 vCPUs (AMD EPYC).", "HSE06 band edges of HgCdTe₂ over the zone, without and with spin–orbit coupling, each started from r²SCAN, in our DFT code (4 atoms): 36 s on 16 vCPUs (Intel Xeon)."]}